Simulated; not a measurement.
{"property": "segregation of a dopant, solute or vacancy to a planar fault", "host": "GaN", "host_structure": "wurtzite", "fault": "extrinsic stacking fault on (0 0 0 1)", "guest": "Zn on a site of Ga, at a charge of −1", "series": ["Guests on sites of Ga at the extrinsic stacking fault on (0 0 0 1) in wurtzite GaN"], "definition": "A segregation energy is that of the cell with the guest at a site, less that with it at the reference, 13.9 Å from the fault's middle. A negative one means that the fault binds the guest. The cell has a uniform background of opposite charge, and no free carriers. The record is for this charge alone, which needn't be the stable one. The fault is polar: in r²SCAN an electron's potential energy steps by −0.287 eV across it, as the height rises towards the cation face. So a negative guest lies 0.287 eV higher anywhere below the fault, until free carriers screen the step. Its energies are shifted to count from the crystal on the other side, with the repeated cell's own field taken out. Every method takes r²SCAN's step, so they agree more than they otherwise would.", "method": "r²SCAN, with plane waves and PAW, in a fixed periodic cell of 264 sites, in which the faults lie 29 Å apart and the guest 11.0 Å from its images. The learned potential PET-MAD, which knows no charge, relaxed 24 starts, with the guest or its neighbours pushed off each site. r²SCAN relaxed every atom, from each ideal site, shaken and without symmetry. The plane waves faded out smoothly about a cutoff of 510 eV, with Gaussian smearing of 0.01 eV, and energies are taken to zero width. The k-mesh was 2×2×1, shifted off Γ. The DFT code's search for lower electronic states ran on each final structure, and included magnetic ones. HSE06 and PBEsol repeated the main sites as single points on r²SCAN's structures, at 480 and 480 eV. The structures were scaled by 1.000 for PBEsol, which brings the pure host to that functional's own volume. There is no spin–orbit coupling, and no vibration or temperature. Neighbours are listed out to 2.37 Å, or to 1.22 times the nearest one's distance if that is more.", "known_errors": "No segregation energy has been checked against a measurement. Wider or longer cells moved ten guests' energies by 0.003 eV (3%) on average, and at most by 0.019. A search with about three times the starts, and harder shakes, changed one of 32 cases drawn at random by over 0.01 eV: an interstitial H, by 0.08. None of those guests had a lone pair.", "segregation_energy_on_the_site_nearest_the_fault's_middle_eV": {"r2SCAN": 0.176, "HSE06": 0.183, "PBEsol": 0.171}, "agreement": "The methods agree on the sign. They span 0.012, or 7% of their mean size.", "lowest_site_near_the_fault": {"height_ang": 4.21, "segregation_energy_eV": {"r2SCAN": 0.006, "HSE06": -0.001, "PBEsol": 0.01}}, "sites": [{"height_ang": -0.98, "segregation_energy_eV": {"r2SCAN": 0.176, "HSE06": 0.183, "PBEsol": 0.171}, "r2SCAN": {"without_the_guest": {"stacking": "cubic", "neighbours_ang": "3 N at 1.947, 1 N at 1.953", "bader_charge_e": 1.66}, "neighbours_ang": "3 N at 2.016, 1 N at 2.029", "move_off_the_site_ang": 0.0, "bader_charge_e": 1.11, "gap_on_a_mesh_that_misses_the_band_edges_eV": 2.54}}, {"height_ang": 1.62, "segregation_energy_eV": {"r2SCAN": 0.079, "HSE06": 0.077, "PBEsol": 0.079}, "r2SCAN": {"without_the_guest": {"stacking": "cubic", "neighbours_ang": "3 N at 1.947, 1 N at 1.953", "bader_charge_e": 1.66}, "neighbours_ang": "3 N at 2.015, 1 N at 2.030", "move_off_the_site_ang": 0.0, "bader_charge_e": 1.11, "gap_on_a_mesh_that_misses_the_band_edges_eV": 2.64}}, {"height_ang": -3.57, "segregation_energy_eV": {"r2SCAN": 0.27}, "r2SCAN": {"without_the_guest": {"stacking": "cubic", "neighbours_ang": "3 N at 1.946, 1 N at 1.954", "bader_charge_e": 1.66}, "neighbours_ang": "3 N at 2.019, 1 N at 2.024", "move_off_the_site_ang": 0.01, "bader_charge_e": 1.12, "gap_on_a_mesh_that_misses_the_band_edges_eV": 2.46}}, {"height_ang": 4.21, "segregation_energy_eV": {"r2SCAN": 0.006, "HSE06": -0.001, "PBEsol": 0.01}, "r2SCAN": {"without_the_guest": {"stacking": "hexagonal", "neighbours_ang": "4 N at 1.949", "bader_charge_e": 1.66}, "neighbours_ang": "3 N at 2.016, 1 N at 2.028", "move_off_the_site_ang": 0.0, "bader_charge_e": 1.11, "gap_on_a_mesh_that_misses_the_band_edges_eV": 2.69}}, {"height_ang": 11.99, "segregation_energy_eV": {"r2SCAN": 0.001}, "r2SCAN": {"without_the_guest": {"stacking": "hexagonal", "neighbours_ang": "4 N at 1.948", "bader_charge_e": 1.67}, "neighbours_ang": "4 N at 2.020", "move_off_the_site_ang": 0.01, "bader_charge_e": 1.12, "gap_on_a_mesh_that_misses_the_band_edges_eV": 2.53}}, {"height_ang": -13.94, "role": "the reference", "stands_at_eV": 0.287, "r2SCAN": {"without_the_guest": {"stacking": "hexagonal", "neighbours_ang": "4 N at 1.948", "bader_charge_e": 1.67}, "neighbours_ang": "4 N at 2.020", "move_off_the_site_ang": 0.01, "bader_charge_e": 1.12, "gap_on_a_mesh_that_misses_the_band_edges_eV": 2.48}}], "clean_fault_r2SCAN": {"energy_mJ_per_m2": 78.7, "expansion_along_the_normal_ang": 0.013, "volume_for_each_site_ang3": 11.38}, "perfect_crystal_r2SCAN": {"space_group": "P6_3mc (186)", "unstrained_cell_to_which_the_indices_refer": {"a_ang": 3.184, "b_ang": 3.184, "c_ang": 5.184, "alpha": 90.0, "beta": 90.0, "gamma": 120.0}, "bulk_modulus_at_fixed_shape_and_sites_GPa": 197, "unstrained_gap_eV": 2.37}, "structures_r2SCAN": {"about": "The atoms are those nearest the guest, in Å from it, with z along the fault's normal.", "cell_ang": [[9.551, -5.514, 0.0], [0.0, 11.029, 0.0], [0.0, 0.0, 28.526]], "at_a_height_of_-0.98_ang": ["Zn 0.000 0.000 0.000", "N -1.648 -0.951 -0.664", "N 0.000 1.903 -0.664", "N 1.648 -0.951 -0.664", "N 0.000 0.000 2.029", "Ga -1.595 -0.921 -2.575", "Ga 1.579 0.911 2.588", "Ga 0.000 1.841 -2.575", "Ga 1.595 -0.921 -2.575", "Ga 0.000 -1.823 2.588", "Ga -1.579 0.911 2.588", "Ga 1.578 2.753 -0.008", "Ga 3.173 -0.010 -0.008", "Ga -1.595 -2.743 -0.008", "Ga 1.595 -2.743 -0.008", "Ga -3.173 -0.010 -0.008", "Ga -1.578 2.753 -0.008"], "at_the_reference": ["Zn 0.000 0.000 0.000", "N -1.650 -0.952 -0.671", "N 1.650 -0.952 -0.671", "N 0.000 1.905 -0.671", "N 0.000 0.000 2.023", "Ga -1.580 -0.912 2.578", "Ga 1.580 -0.912 2.578", "Ga 0.000 1.825 2.578", "Ga -1.593 -0.920 -2.580", "Ga 1.593 -0.920 -2.580", "Ga 0.000 1.839 -2.580", "Ga 1.578 2.753 -0.015", "Ga 3.173 -0.010 -0.015", "Ga -1.595 -2.743 -0.015", "Ga 1.595 -2.743 -0.015", "Ga -3.173 -0.010 -0.015", "Ga -1.578 2.753 -0.015", "N 0.000 0.000 -3.245"]}, "run_times": ["r²SCAN relaxation of the perfect crystal, in the DFT code (4 atoms): 12 s on 8 vCPUs (AMD EPYC).", "r²SCAN relaxation of a fault, with single points of it and of the perfect crystal, in the DFT code, 2 runs (22 to 42 atoms): 70 to 102 s each on 16 vCPUs (AMD EPYC).", "a search of a guest's sites and forms on the learned potential PET-MAD (264 atoms): 132 s on 16 vCPUs (AMD EPYC).", "r²SCAN runs of the wide cell without a guest, in the DFT code, 2 runs (264 atoms): 27 to 280 s each on 16 vCPUs (AMD EPYC).", "r²SCAN relaxation and single point of a guest at one site, in the DFT code, 6 runs (264 atoms): 602 to 1,307 s each on 16 vCPUs (AMD EPYC, Intel Xeon).", "HSE06 single points on r²SCAN's structures, in the DFT code (264 atoms): 6,408 s on 32 vCPUs (AMD EPYC 9755).", "PBEsol search for the perfect crystal's volume, in the DFT code (4 atoms): 4 s on 8 vCPUs (AMD EPYC).", "PBEsol single points on r²SCAN's structures, in the DFT code, 4 runs (264 atoms): 308 to 793 s each on 16 vCPUs (Intel Xeon, Intel Xeon 6975P-C)."]}